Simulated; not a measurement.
{"title": "Ordered monolayers of R–PO(OH)₂ (R = butyl) on bare β-Mo₂N(001), with an N-rich top layer", "method": "Plane-wave PAW DFT in VASP 6.6.1, at 0 K with no vibrations. rev-vdW-DF2 relaxed the structures, and r²SCAN+rVV10, optB88-vdW and BEEF-vdW are single points on those. The three vdW-DFs use VASP's recommended PAW datasets at 500 eV, and r²SCAN+rVV10 harder ones at 600 eV. The single points have real-space projectors, a dipole correction and on a metal a finer mesh of k-points than the relaxations. Smearing is Gaussian, of 0.15 eV on a metal and otherwise 0.03, and energies are extrapolated to none. At each density, rigid molecules with extended chains were packed from random starts, the learned potential PET-MAD-S with D3 relaxed and varied the best of those, and DFT relaxed the lowest few. The free molecule is the lowest of up to four conformers, with its chain extended. A second search on the potential began from the lowest arrangements of the heads and their protons that it had found with ethyl tails.", "known_errors": "This kind of calculation missed our marks against measured monolayers, each of which was compared at its measured density, or else at the one with the lowest energy per molecule. For 33 layers the change of work function was off by 0.5 to 0.6 eV (69 to 87%, by the functional), mostly too negative, which is about as poor as guessing one value. Only 8 of those were measured from a clean face, and there rev-vdW-DF2 was off by 0.4 eV (56%). The tilts of 22 were off by 23° (109%), mostly too large. The thicknesses of 13 were off by 18%, and the densities of 18 by 19%, both mostly too small. The energies are unchecked. A second, harder search of 55 random layers found a packing over 0.1 eV lower for 3 of them, by up to 0.3 eV (16%). It moved their changes of work function, which depend strongly on the packing, by about 0.14 eV (12%) on average, and by up to 1.6 eV. Finer k-points moved 16 layers' energies by at most 0.02 eV (0.3% on average). The layer is a perfect crystal with at most three molecules in its cell, on a flat face. So small a cell can space the heads unevenly, which overstates a layer's crowding. A real layer has disordered chains, domains and pinholes, and may rebuild the face, as thiolates do on Cu, Ag and Au by binding adatoms. The search started from the stated form of the head, with acidic protons free to move, so another form may be lower. No barrier to forming the layer, or to its falling apart, was calculated. The energies leave out the entropy that a gas loses on binding, and any solvent, so they don't by themselves say which density forms. ", "face": {"name": "bare β-Mo₂N(001), with an N-rich top layer", "made": "The slab was cut from the bulk crystal, with 4 atomic layers. The lowest 2 are held at the bulk's places. A wide search with a learned potential then found this form, in which the second layer's N have moved up into the top one. In rev-vdW-DF2, in our DFT code and a larger cell, it's 1.7 eV per nm² lower than the relaxed cut. It keeps the lattice constants of r²SCAN+rVV10, and was relaxed again in each layer's own cell.", "caveat": "In r²SCAN+rVV10 this slab can have weak magnetic moments, which may be an artefact of the functional. The values here are with no spin. A layer may bind the face as it was cut so much more strongly as to undo this form, which the search didn't try."}, "molecule": {"formula": "C₄H₁₁O₃P", "smiles": "OP(=O)(O)CCCC", "R": "butyl"}, "equation": "R–PO(OH)₂ → RPO₃H* + ½ H₂", "notation": "* marks what is on the face, and a negative energy is downhill from the clean face and the gas. A tilt is from the face's normal, and the thickness runs from the clean face's highest atom to each molecule's highest, both other than H, and is averaged over the cell's molecules. The change of work function is that of the vacuum level over the face, against that under the slab.", "layers": [{"molecules_per_nm²": 3.69, "area_per_molecule_Å²": 27.1, "molecules_in_the_cell": 2, "k_points": "5×7", "energy_of_the_equation_per_molecule_eV": {"rev-vdW-DF2": -3.08, "r²SCAN+rVV10": -3.37, "optB88-vdW": -3.32, "BEEF-vdW": -2.55}, "energy_per_area_in_rev-vdW-DF2_eV_per_nm²": -11.4, "change_of_work_function_eV": {"rev-vdW-DF2": -0.32, "r²SCAN+rVV10": -0.1, "optB88-vdW": -0.26, "BEEF-vdW": -0.14}, "work_function_of_the_clean_slab_eV": {"rev-vdW-DF2": 4.0, "r²SCAN+rVV10": 3.64, "optB88-vdW": 4.01, "BEEF-vdW": 3.96}, "tilt_of_each_tail_degrees": [73, 25], "thickness_Å": 6.5, "gauche_bonds_within_the_cell's_tails": 0, "each_molecule's_bonds_to_the_face_Å": ["O–Mo 2.10, O–Mo 2.20", "O–Mo 2.11, O–Mo 2.23"], "packings_relaxed_with_the_potential": 239, "DFT's_other_packings_above_it_eV_per_molecule": [0.01, 0.02, 0.2]}], "structure_of_one_layer": {"molecules_per_nm²": 3.69, "cell_Å": [[-3.004, 9.011, 0.0], [-6.007, 0.0, 0.0], [0.0, 0.0, 36.0]], "atoms_Å": ["Mo -6.01 3.00 1.00 held", "N -1.50 1.50 1.11 held", "Mo 0.00 0.00 1.22 held", "Mo -4.51 1.50 2.97 held", "N -3.00 0.00 3.09 held", "Mo -7.51 7.51 3.20 held", "Mo -2.98 9.01 5.07", "Mo -3.05 6.05 5.14", "Mo -7.50 7.39 7.03", "N -5.91 6.00 7.10", "Mo -4.52 7.63 7.03", "N -6.05 3.03 7.21", "Mo -3.00 0.00 1.00 held", "N -7.51 7.51 1.11 held", "Mo -6.01 6.01 1.22 held", "Mo -4.51 7.51 2.97 held", "N -3.00 6.01 3.09 held", "Mo -4.51 4.51 3.20 held", "Mo -5.98 6.02 5.08", "Mo -6.04 3.02 5.14", "Mo -4.49 4.43 6.98", "N -2.96 2.99 7.11", "Mo -7.54 4.59 6.99", "N -6.12 9.04 7.20", "Mo -3.00 6.01 1.00 held", "N -4.51 4.51 1.11 held", "Mo -3.00 3.00 1.22 held", "Mo -1.50 4.51 2.97 held", "N -6.01 3.00 3.09 held", "Mo -1.50 1.50 3.20 held", "Mo -3.00 3.00 5.07", "Mo -6.02 9.00 5.15", "Mo -1.48 1.43 7.01", "N 0.10 -0.00 7.10", "Mo -4.54 1.58 6.98", "N -3.12 6.02 7.20", "O -1.54 4.62 9.09", "P -1.74 5.86 9.96", "O -1.40 7.19 9.22", "O -3.22 5.99 10.48", "C -0.73 5.60 11.45", "C 0.21 4.39 11.31", "C 1.09 4.18 12.54", "C 2.13 3.07 12.32", "H -3.76 6.71 9.97", "H -1.43 5.47 12.29", "H -0.16 6.53 11.64", "H 0.86 4.53 10.43", "H -0.38 3.49 11.09", "H 0.45 3.93 13.41", "H 1.61 5.12 12.79", "H 2.77 2.94 13.20", "H 1.65 2.10 12.10", "H 2.77 3.32 11.45", "O -4.46 7.83 9.25", "P -4.77 9.18 9.96", "O -4.43 10.41 9.12", "O -6.30 9.17 10.39", "C -3.82 9.36 11.48", "C -4.14 8.39 12.63", "C -3.18 8.58 13.80", "C -3.46 7.61 14.95", "H -6.80 8.39 9.93", "H -3.98 10.40 11.80", "H -2.76 9.29 11.18", "H -4.07 7.35 12.27", "H -5.18 8.56 12.96", "H -3.24 9.62 14.16", "H -2.14 8.44 13.44", "H -2.77 7.76 15.79", "H -4.49 7.74 15.33", "H -3.37 6.57 14.62"]}, "run_times": ["rev-vdW-DF2 relaxation of a molecule in VASP, with the learned potential PET-MAD-S choosing the steps, 4 runs (19 atoms): 325 to 1,616 s each on 32 vCPUs (AMD EPYC).", "single points of a molecule in VASP, in rev-vdW-DF2, optB88-vdW, BEEF-vdW (19 atoms): 177 s on 32 vCPUs (Intel Xeon).", "single points of a molecule in VASP, in r²SCAN+rVV10 (19 atoms): 283 s on 32 vCPUs (AMD EPYC).", "rev-vdW-DF2 relaxation of a molecule in VASP, with the learned potential PET-MAD-S choosing the steps (2 atoms): 160 s on 8 vCPUs (AMD EPYC).", "single points of a molecule in VASP, in rev-vdW-DF2, optB88-vdW, BEEF-vdW (2 atoms): 206 s on 8 vCPUs (AMD EPYC).", "single points of a molecule in VASP, in r²SCAN+rVV10 (2 atoms): 183 s on 8 vCPUs (AMD EPYC).", "search over packings with the learned potential PET-MAD-S and D3, 6 runs (60 to 72 atoms): 456 to 1,315 s each on 32 vCPUs (AMD EPYC, Intel Xeon).", "rev-vdW-DF2 relaxation in VASP, with the learned potential PET-MAD-S choosing the steps, 4 runs (72 atoms): 1,960 to 3,485 s each on 32 vCPUs (AMD EPYC).", "rev-vdW-DF2 relaxation in VASP, with the learned potential PET-MAD-S choosing the steps, 2 runs (36 atoms): 2,993 to 5,731 s each on 16 vCPUs (AMD EPYC, Intel Xeon).", "single points in VASP, in rev-vdW-DF2, optB88-vdW, BEEF-vdW (72 atoms): 2,973 s on 32 vCPUs (Intel Xeon).", "single points in VASP, in r²SCAN+rVV10, 2 runs (36 to 72 atoms): 3,834 to 4,859 s each on 32 vCPUs (Intel Xeon).", "single points in VASP, in rev-vdW-DF2, with spin (72 atoms): 882 s on 32 vCPUs (AMD EPYC).", "single points in VASP, in rev-vdW-DF2, optB88-vdW, BEEF-vdW (36 atoms): 3,283 s on 16 vCPUs (Intel Xeon)."]}